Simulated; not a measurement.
{"formula": "Ba5ScTi4O15", "space_group": "Cm", "property": "plasma frequency and Fermi velocity", "method": {"name": "r²SCAN", "program": "The DFT code and BoltzTraP2 26.3.1", "known_error": "In our tests on 28 metals, its plasma frequencies missed the measured ones by 13% in the median and were mostly too high, most of all in the magnets Fe and FeSn, at 1.7 and 2.6 times the measured."}, "notes": ["BoltzTraP2 interpolated the bands from 451 irreducible k-points. The sums over the Fermi surface are at 300 K, without spin–orbit coupling. The plasma frequency is Drude's, unscreened. All electrons are taken to have one mean free path λ, which isn't calculated. Correlations that make electrons heavier are left out.", "These are the figures of the magnetic order that is given, and can change much with that order.", "The remaining notes are on the crystal's structure and ground state.", "Without a U, r²SCAN can turn an insulating oxide or halide with moments into a metal.", "r²SCAN can give a metal moments that are too large, or that the real one lacks, and can choose the wrong order."], "caution": "The crystal's structure or ground state is in some doubt; see the notes after the results.", "values": {"plasma_frequency_eV": 1.02, "rms_fermi_velocity_1e5_m_per_s": 1.37, "resistivity_times_mean_free_path_1e-16_ohm_m2": 72.8, "lowest_plasma_frequency_eV": 0.76, "highest_plasma_frequency_eV": 1.29, "resistivity_times_mean_free_path_along_best_axis_1e-16_ohm_m2": 55.7, "resistivity_times_mean_free_path_along_worst_axis_1e-16_ohm_m2": 126, "spin_polarisation_of_current_percent": -94}, "structure": {"cell": {"a": 28.429, "b": 5.679, "c": 4.127, "beta": 90.08}, "sites": [["Ba", "2a", 0, 0, 0], ["Ba", "2a", 0.1991, 0, 0.9861], ["Ba", "2a", 0.3995, 0, 0.9973], ["Ba", "2a", 0.6, 0, 0.9905], ["Ba", "2a", 0.7991, 0, 0.9869], ["Sc", "2a", 0.8995, 0, 0.4964], ["Ti", "2a", 0.0992, 0, 0.4639], ["Ti", "2a", 0.2998, 0, 0.4665], ["Ti", "2a", 0.4992, 0, 0.5278], ["Ti", "2a", 0.7, 0, 0.4657], ["O", "2a", 0.1003, 0, 0.021], ["O", "2a", 0.297, 0, 0.0204], ["O", "2a", 0.5019, 0, 0.9766], ["O", "2a", 0.6989, 0, 0.024], ["O", "2a", 0.8996, 0, 0.9967], ["O", "4b", 0.0519, 0.247, 0.4976], ["O", "4b", 0.1495, 0.2501, 0.5064], ["O", "4b", 0.2473, 0.253, 0.507], ["O", "4b", 0.3457, 0.2389, 0.5023], ["O", "4b", 0.4534, 0.239, 0.4924]], "relaxed_in": "r²SCAN", "starting_structure": "a guess, made by putting other elements into another crystal's structure, and relaxing or resizing it with learned potentials"}, "ground_state": {"method": "r²SCAN", "program": "dft", "energy_above_hull_meV_per_atom": 19, "magnetic_order": "ferromagnetic", "kind_of_order_is_decided_in_this_method": false}, "notes_on_the_results": {"notes": ["The plasma frequency is 1.29 eV along b, 0.94 along c and 0.76 normal to the bc plane, with a root mean square of 1.02.", "The resistivity times λ is 55.7 × 10⁻¹⁶ Ω m² along b, 65.3 along c and 126 along a, with a harmonic mean of 72.8.", "The mean plasma frequency is 0.18 eV for the majority spin and 1.00 eV for the minority spin, which add in squares. In these sums the two spins have 0.03 and 0.25 states per eV and atom, with root-mean-square velocities of 0.78 and 1.42 × 10⁵ m/s. With one relaxation time, the current's spin polarisation is 94%, in favour of the minority spin.", "The remaining notes are on the crystal's structure and ground state.", "The magnetic order is undecided, since the lowest states are too close to rank with confidence.", "The ground state's Fermi level lies about 0.4 eV below a gap of about 2.5 eV, with 1 hole between them for every 25 atoms. A functional without exact exchange, or a high symmetry, can spread out a carrier that the real crystal traps."]}, "run_times": {"this_property": ["r²SCAN single point with band energies, 6 runs (25 atoms, 288 k-points, spin-polarised): from 87 s (bands at 180 k-points) to 3.9 min (bands at 320 k-points) on 16 vCPUs (AMD EPYC), summing to 16 min.", "BoltzTraP2, band interpolation and Boltzmann transport, 3 runs (25 atoms): from 3 s (18 bands, 68 irreducible k-points) to 5 s (19 bands, 451 irreducible k-points) on 4 vCPUs (AMD EPYC), summing to 12 s.", "Together these used 4.3 vCPU-hours."]}}